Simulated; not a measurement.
{"series": "Adsorption of compounds of Al on chlorinated α-Al₂O₃(0001), with 5.1 terminal Cl and 5.1 bridging OH per nm²", "what_changes": "the ligands", "about": "These values are gathered from the members' own records, and the series may have further members that aren't given here. A pair of members is compared in the methods that have both. The methods disagree on it if two put it in opposite orders, each by more than any stated margin, and it's otherwise too close to tell if one is within that margin. Signs are counted likewise. A percentage is null where the mean size is within the margin. Agreement between methods doesn't show that they're right.", "quantities": [{"quantity": "adsorption energy, in eV", "methods_and_checks": ["Plane-wave PAW DFT, with one adsorbate in a periodic slab's cell. A learned potential proposed the poses, r²SCAN+rVV10 relaxed the best, and the other functionals took its lowest structure, which they relaxed again on metals and left as it was elsewhere, so another form may be lower in them. Each value is for the lowest structure found in which the adsorbate stays whole, counted from the clean slab and the free adsorbate, and is negative for binding. A member that reacted in every start, or in effect in its lowest structure, is missing. Reactions weren't searched for and no barrier was calculated, so a member with no remark on a lower product may be only metastable too. Members can also differ in their cell, as each one's coverage shows, and unlike surfaces in their slab's thickness and in how fully they're ended."], "members": [{"member": "AlCl3", "note": "0.7 per nm²; Al bonded to the surface's Cl at 2.31 Å, hydrogen-bonded; counted from the monomer, though its vapour can be largely dimers; its class is unchecked against measurements", "r²SCAN+rVV10": -0.74, "rev-vdW-DF2": -0.6, "RPBE-D3": -0.44, "HSE06-D3": -0.87, "ωB97M-V": -0.77}, {"member": "AlMe2Cl", "note": "0.7 per nm²; Al bonded to the surface's Cl at 2.32 Å, hydrogen-bonded; counted from the monomer, though its vapour can be largely dimers; its class is unchecked against measurements", "r²SCAN+rVV10": -0.8, "rev-vdW-DF2": -0.7, "RPBE-D3": -0.56, "HSE06-D3": -0.91, "ωB97M-V": -0.84}, {"member": "AlMe3", "note": "0.7 per nm²; Al partly bonded to the surface's Cl at 2.64 Å; counted from the monomer, though its vapour can be largely dimers; the search also met a lower product of a reaction, at -0.91 eV in r²SCAN+rVV10; its class is unchecked against measurements", "r²SCAN+rVV10": -0.54, "rev-vdW-DF2": -0.44, "RPBE-D3": -0.41, "HSE06-D3": -0.61, "ωB97M-V": -0.57}], "agreement": {"margin": 0.05, "all methods": {"on_each_member's_sign": {"agree": 3, "disagree": 0}, "on_each_pair's_order": {"agree": 1, "disagree": 0, "too_close_to_tell": 2}}, "rev-vdW-DF2 against r²SCAN+rVV10": {"on_each_member's_sign": {"agree": 3, "disagree": 0}, "on_each_pair's_order": {"agree": 3, "disagree": 0}, "mean_difference": 0.113, "mean_absolute_difference_as_percent_of_the_mean_size": 16.3, "mean_absolute_difference_in_changes_between_members_as_percent_of_their_mean_size": 15.4}, "RPBE-D3 against r²SCAN+rVV10": {"on_each_member's_sign": {"agree": 3, "disagree": 0}, "on_each_pair's_order": {"agree": 2, "disagree": 0, "too_close_to_tell": 1}, "mean_difference": 0.223, "mean_absolute_difference_as_percent_of_the_mean_size": 32.2, "mean_absolute_difference_in_changes_between_members_as_percent_of_their_mean_size": 65.4}, "HSE06-D3 against r²SCAN+rVV10": {"on_each_member's_sign": {"agree": 3, "disagree": 0}, "on_each_pair's_order": {"agree": 2, "disagree": 0, "too_close_to_tell": 1}, "mean_difference": -0.103, "mean_absolute_difference_as_percent_of_the_mean_size": 14.9, "mean_absolute_difference_in_changes_between_members_as_percent_of_their_mean_size": 23.1}, "ωB97M-V against r²SCAN+rVV10": {"on_each_member's_sign": {"agree": 3, "disagree": 0}, "on_each_pair's_order": {"agree": 3, "disagree": 0}, "mean_difference": -0.0333, "mean_absolute_difference_as_percent_of_the_mean_size": 4.8, "mean_absolute_difference_in_changes_between_members_as_percent_of_their_mean_size": 3.8}}}]}